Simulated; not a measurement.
{"series": "Pairs of Ag on a site of Zn with a defect on a site of Zn in wurtzite ZnO, at the charge -2", "what_changes": "the partner", "about": "These values are gathered from the members' own records, and the series may have further members that aren't given here. A pair of members is compared in the methods that have both. The methods disagree on it if two put it in opposite orders, each by more than any stated margin, and it's otherwise too close to tell if one is within that margin. Signs are counted likewise. A percentage is null where the mean size is within the margin. Agreement between methods doesn't show that they're right.", "quantities": [{"quantity": "the relaxation volume with the Fermi level tied to the valence band's edge, in Å³", "methods_and_checks": ["Plane-wave PAW DFT, from supercells' stresses, with each method on its own lattice. Against measurements, and as a share of their mean size, HSE06 missed the volumes of 12 dopants in Si, Ge, GaAs and diamond by 20% on average, the pressure shifts of 16 levels in Si, Ge, GaAs and InP by 19%, and the traceless dipoles of 6 defects in Si and diamond by 26%, with every clear sign right. Most of those levels' shifts are largely the band's own. No other host was checked, and so no oxide or nitride."], "members": [{"member": "Li on a site of Zn", "note": "In the search this pair lay above its separated parts at every Fermi level, so it isn't bound, and would last only while they can't move.", "HSE06": 4.4, "DD-r²SCAN": 3.7, "r²SCAN": 2.5}, {"member": "Na on a site of Zn", "note": "In the search this pair lay above its separated parts at every Fermi level, so it isn't bound, and would last only while they can't move.", "HSE06": 12.7, "DD-r²SCAN": 11.5, "r²SCAN": 10.6}, {"member": "a vacancy of Zn", "HSE06": 6.8, "DD-r²SCAN": 5.3, "r²SCAN": 3.7, "HSEsol": 5.3}], "agreement": {"margin": 0.7, "all methods": {"on_each_member's_sign": {"agree": 3, "disagree": 0}, "on_each_pair's_order": {"agree": 3, "disagree": 0}}, "DD-r²SCAN against HSE06": {"on_each_member's_sign": {"agree": 3, "disagree": 0}, "on_each_pair's_order": {"agree": 3, "disagree": 0}, "mean_difference": -1.13, "mean_absolute_difference_as_percent_of_the_mean_size": 14.2, "mean_absolute_difference_in_changes_between_members_as_percent_of_their_mean_size": 9.6}, "r²SCAN against HSE06": {"on_each_member's_sign": {"agree": 3, "disagree": 0}, "on_each_pair's_order": {"agree": 3, "disagree": 0}, "mean_difference": -2.37, "mean_absolute_difference_as_percent_of_the_mean_size": 29.7, "mean_absolute_difference_in_changes_between_members_as_percent_of_their_mean_size": 14.5}}}]}